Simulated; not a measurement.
{"subject": "Diffusion of W's own atoms along the Σ13 (431)[-111] symmetric tilt boundary of W (bcc)", "series": ["Solutes and the host's own atoms diffusing along the Σ13 (431)[-111] symmetric tilt boundary of W (bcc), in which the moving element changes", "Diffusion of the host's own atoms along grain boundaries of W (bcc), in which the boundary changes", "Diffusion of the host's own atoms along the Σ13 (431)[-111] symmetric tilt boundary of metals, in which the host changes"], "method": "Plane-wave PAW r²SCAN, at a cutoff of 330 eV, with no spin–orbit coupling, zero-point energy, tunnelling or entropy. The periodic cell has 160 sites and one defect, 10.4 Å from its images. Its size is fixed, as are the atoms at its second boundary, 12.7 Å away. The perfect crystal's cell has 128 sites, and meshes that are about as dense. A learned potential proposed the defect's forms and the hops between them, some of several atoms at once, within about 4.5 Å of the boundary. An optimiser of ours then relaxed on r²SCAN's forces the forms that might be lowest, and the forms and saddles of the lowest routes, aiming at 0.03 eV/Å, on 4 k-points and with a Gaussian smearing of 0.25 eV. Those runs had no spin. Hops in which atoms pass from site to site in a ring round the cell were left out. Each relaxed hop was traced from end to end, in steps that move no atom by more than about 1 Å, so a short one may have no points but its ends and its top. No frequencies were calculated. Each energy is a single point on 24 k-points, with a search for lower electronic states, extrapolated from a smearing of 0.15 eV. There the program solves a few k-points and interpolates to the rest, and the search's trials take a coarser mesh. The other methods are such single points on r²SCAN's deciding structures, on 24 k-points, scaled to their own volume of W: PBEsol (330 eV, lengths × 0.9952) and RPBE (330 eV, lengths × 1.0091). Lengths, charges and moments are r²SCAN's. A route is a chain of hops that carries the defect on without end, at least partly along the named direction, and its migration barrier is its highest point over that defect's lowest form. An activation energy adds the cost of forming that defect, with the host's atoms taken from or given to the perfect crystal.", "known_errors": "In random cases without a gap, a second search, twice as hard and on another potential, changed the easiest direction's value by 0.03 eV on average (2% of the mean value), and by over 0.1 eV in 4 of 32, and the other direction's by 0.02 eV on average (1% of the mean value), and by over 0.1 eV in 3 of 32. In tests, mostly of metals' grain boundaries, a new search in a cell of about twice the area changed the easiest direction's value by 0.15 eV on average (8% of the mean value), and by over 0.1 eV in 7 of 12, and the other direction's by 0.13 eV on average (6% of the mean value), and by over 0.1 eV in 3 of 11. One ordered boundary or interface at 0 K isn't a real one, which is more disordered and has many routes.", "lab_check": "This sort missed its lab check, of activation energies in metals. Differences between guests in one metal were off by 0.41 eV, or 148% of their measured size. Differences between metals' self-diffusion were off by 0.50 eV, or 54% of their measured size. Most guests' measurements are of the triple product, which includes segregation, and were compared with the route's top over the guest in the perfect crystal. The median of three of our higher-energy boundaries stood for a polycrystal. Each was taken in its easiest direction, though a real polycrystal needs the harder ones too.", "clean_boundary": {"method": "r²SCAN", "crystal": "bcc", "sigma": 13, "disorientation_deg": 27.8, "energy_J_m2": 2.544, "excess_volume_A": 0.31, "work_of_separation_J_m2": 5.02, "roomiest_hole_radius_A": 2.1, "roomiest_hole_radius_in_the_bulk_A": 1.77, "repeat_in_coincidence_cells": 1, "found_by": "A search of 2,739 trials on interatomic potentials, ranked by the learned PET-MAD, varied the grains' slide, the boundary's number of atoms and its repeat, at the crystal's composition. r²SCAN relaxed the lowest candidates, and this is the lowest of those that ended soundly, or the simplest that ties with it."}, "in_the_perfect_crystal": [{"defect": "the W vacancy", "searched": {"PET-MAD": {"starts": 5, "forms": 1, "paths": 2}, "r²SCAN": {"forms": 1, "paths": 1}}, "forms": [{"form": "A", "emptiest_W_site_before_it_was_emptied": {"neighbours_A": {"W": [2.74, 2.74, 2.74, 2.74, 2.74, 2.74, 2.74, 2.74, 3.17, 3.17, 3.17, 3.17, 3.17, 3.17]}, "next_atom_beyond_those_A": 4.48, "Voronoi_volume_A3": 15.9}, "nearest_atom_to_that_site_now_A": 2.72, "over_the_lowest_form_eV": {"r²SCAN": 0.0}}], "formation_energy_eV": {"r²SCAN": 3.56, "PBEsol": 3.39, "RPBE": 3.18}, "main_hops": [{"hop": 1, "between_forms": ["A", "A"], "atoms_that_move_A": [["W", 2.7]], "W_at_the_top": {"neighbours_A": {"W": [2.67, 2.67, 2.67, 2.68, 2.68, 2.68]}, "next_atom_beyond_those_A": 3.37, "Voronoi_volume_A3": 19.6, "Bader_charge_e": 0.11}, "top_over_its_two_ends_eV": {"r²SCAN": [1.92, 1.92]}, "top_over_the_lowest_form_eV": {"r²SCAN": 1.92}}], "lowest_route_in_any_direction": {"hops_in_a_repeat": 1, "repeat_A": 2.74, "highest_hop": 1, "migration_barrier_eV": {"r²SCAN": 1.92, "PBEsol": 1.76, "RPBE": 1.69}}}, {"defect": "the W interstitial", "searched": {"PET-MAD": {"starts": 35, "forms": 3, "paths": 283}, "r²SCAN": {"forms": 3, "paths": 4, "further_tops_looked_at": 34}}, "forms": [{"form": "A", "W_atom_farthest_off_a_site": {"neighbours_A": {"W": [2.24, 2.29, 2.51, 2.64, 2.64, 2.77, 2.77]}, "next_atom_beyond_those_A": 3.02, "Voronoi_volume_A3": 14.1, "from_the_nearest_W_site_A": 1.12, "Bader_charge_e": -0.31}, "host_atoms_well_off_their_sites": 2, "over_the_lowest_form_eV": {"r²SCAN": 0.0}}, {"form": "B", "W_atom_farthest_off_a_site": {"neighbours_A": {"W": [2.23, 2.29, 2.51, 2.63, 2.64, 2.77, 2.78]}, "next_atom_beyond_those_A": 3.04, "Voronoi_volume_A3": 14.1, "from_the_nearest_W_site_A": 1.12, "Bader_charge_e": -0.31}, "host_atoms_well_off_their_sites": 2, "over_the_lowest_form_eV": {"r²SCAN": 0.0}}, {"form": "C", "W_atom_farthest_off_a_site": {"neighbours_A": {"W": [2.23, 2.29, 2.51, 2.63, 2.65, 2.76, 2.78]}, "next_atom_beyond_those_A": 3.02, "Voronoi_volume_A3": 14.1, "from_the_nearest_W_site_A": 1.12, "Bader_charge_e": -0.31}, "host_atoms_well_off_their_sites": 2, "over_the_lowest_form_eV": {"r²SCAN": 0.0}}], "formation_energy_eV": {"r²SCAN": 11.02, "PBEsol": 10.66, "RPBE": 10.24}, "main_hops": [{"hop": 1, "between_forms": ["C", "C"], "atoms_that_move_A": [["W", 1.17], ["W", 1.17], ["W", 0.89], ["W", 0.89]], "W_at_the_top": {"neighbours_A": {"W": [2.27, 2.27, 2.57, 2.57, 2.7, 2.7, 2.83, 2.84]}, "next_atom_beyond_those_A": 3.3, "Voronoi_volume_A3": 14.1, "Bader_charge_e": -0.35}, "top_over_its_two_ends_eV": {"r²SCAN": [0.07, 0.07]}, "top_over_the_lowest_form_eV": {"r²SCAN": 0.07}}], "lowest_route_in_any_direction": {"hops_in_a_repeat": 2, "repeat_A": 10.98, "highest_hop": 1, "migration_barrier_eV": {"r²SCAN": 0.07, "PBEsol": 0.03, "RPBE": 0.05}}}], "at_the_boundary": [{"defect": "the W vacancy", "searched": {"PET-MAD": {"starts": 35, "forms": 7, "paths": 44}, "r²SCAN": {"forms": 7, "paths": 3, "further_tops_looked_at": 1}}, "forms": [{"form": "A", "emptiest_W_site_before_it_was_emptied": {"height_A": 0.62, "neighbours_A": {"W": [2.54, 2.57, 2.71, 2.72, 2.74, 2.74, 2.87, 3.01, 3.04, 3.11, 3.17, 3.28]}, "next_atom_beyond_those_A": 4.22, "Voronoi_volume_A3": 16.1}, "nearest_atom_to_that_site_now_A": 2.26, "over_the_lowest_form_eV": {"r²SCAN": 0.0}}, {"form": "B", "emptiest_W_site_before_it_was_emptied": {"height_A": 1.76, "neighbours_A": {"W": [2.54, 2.67, 2.72, 2.74, 2.74, 2.76, 2.85, 3.0, 3.09, 3.17, 3.21]}, "next_atom_beyond_those_A": 3.36, "Voronoi_volume_A3": 16.8}, "nearest_atom_to_that_site_now_A": 2.22, "over_the_lowest_form_eV": {"r²SCAN": 0.19}}, {"form": "C", "emptiest_W_site_before_it_was_emptied": {"height_A": 2.37, "neighbours_A": {"W": [2.57, 2.71, 2.72, 2.74, 2.74, 2.75, 2.78, 3.0, 3.11, 3.14, 3.18, 3.21, 3.36]}, "next_atom_beyond_those_A": 4.07, "Voronoi_volume_A3": 16.6}, "nearest_atom_to_that_site_now_A": 2.28, "over_the_lowest_form_eV": {"r²SCAN": 0.57}}, {"form": "D", "emptiest_W_site_before_it_was_emptied": {"height_A": 0.95, "neighbours_A": {"W": [2.72, 2.74, 2.74, 2.83, 2.84, 2.85, 2.87, 3.01, 3.22, 3.23, 3.28, 3.36, 3.36]}, "next_atom_beyond_those_A": 3.62, "Voronoi_volume_A3": 18.2}, "nearest_atom_to_that_site_now_A": 2.64, "over_the_lowest_form_eV": {"r²SCAN": 0.99}}, {"form": "E", "emptiest_W_site_before_it_was_emptied": {"height_A": 2.98, "neighbours_A": {"W": [2.69, 2.71, 2.72, 2.74, 2.74, 2.74, 2.78, 2.84, 3.04, 3.13, 3.16, 3.18, 3.21, 3.22]}, "next_atom_beyond_those_A": 4.42, "Voronoi_volume_A3": 15.9}, "nearest_atom_to_that_site_now_A": 2.6, "over_the_lowest_form_eV": {"r²SCAN": 1.14}}, {"form": "F", "emptiest_W_site_before_it_was_emptied": {"height_A": 4.22, "neighbours_A": {"W": [2.67, 2.71, 2.71, 2.74, 2.74, 2.74, 2.75, 2.77, 3.14, 3.17, 3.18, 3.18, 3.18, 3.21]}, "next_atom_beyond_those_A": 4.36, "Voronoi_volume_A3": 15.8}, "nearest_atom_to_that_site_now_A": 2.59, "over_the_lowest_form_eV": {"r²SCAN": 1.27}}, {"form": "G", "emptiest_W_site_before_it_was_emptied": {"height_A": 3.51, "neighbours_A": {"W": [2.69, 2.74, 2.74, 2.76, 2.77, 2.77, 2.79, 2.83, 3.09, 3.16, 3.18, 3.18, 3.2, 3.23]}, "next_atom_beyond_those_A": 4.35, "Voronoi_volume_A3": 16.2}, "nearest_atom_to_that_site_now_A": 2.63, "over_the_lowest_form_eV": {"r²SCAN": 1.53}}], "formation_energy_eV": {"r²SCAN": 2.28, "PBEsol": 2.2, "RPBE": 2.11}, "main_hops": [{"hop": 1, "between_forms": ["B", "A"], "atoms_that_move_A": [["W", 1.93]], "W_at_the_top": {"height_A": 0.35, "neighbours_A": {"W": [2.72, 2.73, 2.75, 2.81]}, "next_atom_beyond_those_A": 3.1, "Voronoi_volume_A3": 20.7, "Bader_charge_e": 0.12}, "top_over_its_two_ends_eV": {"r²SCAN": [0.38, 0.57]}, "top_over_the_lowest_form_eV": {"r²SCAN": 0.57}}, {"hop": 2, "between_forms": ["A", "C"], "atoms_that_move_A": [["W", 2.02]], "W_at_the_top": {"height_A": 1.42, "neighbours_A": {"W": [2.64, 2.71, 2.72, 2.81, 2.92, 2.97, 3.05, 3.29, 3.29]}, "next_atom_beyond_those_A": 3.4, "Voronoi_volume_A3": 19.8, "Bader_charge_e": 0.09}, "top_over_its_two_ends_eV": {"r²SCAN": [0.65, 0.08]}, "top_over_the_lowest_form_eV": {"r²SCAN": 0.65}}, {"hop": 3, "between_forms": ["B", "C"], "atoms_that_move_A": [["W", 2.5]], "W_at_the_top": {"height_A": 1.61, "neighbours_A": {"W": [2.58, 2.61, 2.69, 2.82, 2.84, 3.01, 3.03, 3.18, 3.22]}, "next_atom_beyond_those_A": 3.49, "Voronoi_volume_A3": 19.6, "Bader_charge_e": 0.09}, "top_over_its_two_ends_eV": {"r²SCAN": [0.84, 0.45]}, "top_over_the_lowest_form_eV": {"r²SCAN": 1.03}}], "lowest_route_along_[-111]": {"hops_in_a_repeat": 6, "repeat_A": {"[-111]": 0.91, "[2-57]": 9.33}, "highest_hop": 3, "migration_barrier_eV": {"r²SCAN": 1.03, "PBEsol": 0.98, "RPBE": 0.89}}, "lowest_route_along_[2-57]": {"hops_in_a_repeat": 6, "repeat_A": {"[-111]": 0.91, "[2-57]": 9.33}, "highest_hop": 3, "migration_barrier_eV": {"r²SCAN": 1.03, "PBEsol": 0.98, "RPBE": 0.89}}}, {"defect": "the W interstitial", "searched": {"PET-MAD": {"starts": 114, "forms": 5, "paths": 169}, "r²SCAN": {"forms": 5, "paths": 2, "further_tops_looked_at": 2}}, "forms": [{"form": "A", "W_atom_farthest_off_a_site": {"height_A": 0.51, "neighbours_A": {"W": [2.34, 2.44, 2.5, 2.68, 2.73, 2.74, 2.79, 2.8, 2.93, 3.07]}, "next_atom_beyond_those_A": 3.75, "Voronoi_volume_A3": 14.8, "from_the_nearest_W_site_A": 1.66, "Bader_charge_e": -0.23}, "host_atoms_well_off_their_sites": 1, "over_the_lowest_form_eV": {"r²SCAN": 0.0}}, {"form": "B", "W_atom_farthest_off_a_site": {"height_A": 0.98, "neighbours_A": {"W": [2.51, 2.58, 2.58, 2.59, 2.59, 2.82, 2.9, 2.92, 2.96]}, "next_atom_beyond_those_A": 3.24, "Voronoi_volume_A3": 15.8, "from_the_nearest_W_site_A": 1.44, "Bader_charge_e": -0.1}, "host_atoms_well_off_their_sites": 3, "over_the_lowest_form_eV": {"r²SCAN": 0.2}}, {"form": "C", "W_atom_farthest_off_a_site": {"height_A": 1.0, "neighbours_A": {"W": [2.49, 2.58, 2.6, 2.6, 2.62, 2.83, 2.85, 2.9, 2.96, 3.09]}, "next_atom_beyond_those_A": 3.26, "Voronoi_volume_A3": 15.6, "from_the_nearest_W_site_A": 1.45, "Bader_charge_e": -0.07}, "host_atoms_well_off_their_sites": 3, "over_the_lowest_form_eV": {"r²SCAN": 0.24}}, {"form": "D", "W_atom_farthest_off_a_site": {"height_A": 0.44, "neighbours_A": {"W": [2.34, 2.46, 2.53, 2.69, 2.72, 2.76, 2.77, 2.82, 2.97]}, "next_atom_beyond_those_A": 3.11, "Voronoi_volume_A3": 14.7, "from_the_nearest_W_site_A": 1.59, "Bader_charge_e": -0.2}, "host_atoms_well_off_their_sites": 1, "over_the_lowest_form_eV": {"r²SCAN": 0.29}}, {"form": "E", "W_atom_farthest_off_a_site": {"height_A": 0.51, "neighbours_A": {"W": [2.35, 2.4, 2.57, 2.63, 2.73, 2.81, 2.84]}, "next_atom_beyond_those_A": 3.05, "Voronoi_volume_A3": 15.1, "from_the_nearest_W_site_A": 1.52, "Bader_charge_e": -0.19}, "host_atoms_well_off_their_sites": 3, "over_the_lowest_form_eV": {"r²SCAN": 1.32}}], "formation_energy_eV": {"r²SCAN": 2.74, "PBEsol": 2.64, "RPBE": 2.55}, "main_hops": [{"hop": 1, "between_forms": ["A", "C"], "atoms_that_move_A": [["W", 1.23], ["W", 1.17]], "W_at_the_top": {"height_A": 1.88, "neighbours_A": {"W": [2.46, 2.47, 2.67, 2.68, 2.73, 2.78, 2.89, 2.94, 3.05]}, "next_atom_beyond_those_A": 3.32, "Voronoi_volume_A3": 16.1, "Bader_charge_e": -0.12}, "top_over_its_two_ends_eV": {"r²SCAN": [0.69, 0.46]}, "top_over_the_lowest_form_eV": {"r²SCAN": 0.69}}, {"hop": 2, "between_forms": ["A", "C"], "atoms_that_move_A": [["W", 1.36], ["W", 1.1]], "W_at_the_top": {"height_A": 1.37, "neighbours_A": {"W": [2.49, 2.52, 2.54, 2.68, 2.79, 2.95, 2.95, 2.97, 3.06]}, "next_atom_beyond_those_A": 3.19, "Voronoi_volume_A3": 16.3, "Bader_charge_e": -0.09}, "top_over_its_two_ends_eV": {"r²SCAN": [0.73, 0.5]}, "top_over_the_lowest_form_eV": {"r²SCAN": 0.73}}], "lowest_route_along_[-111]": {"hops_in_a_repeat": 4, "repeat_A": {"[-111]": 0.91, "[2-57]": 9.33}, "highest_hop": 2, "migration_barrier_eV": {"r²SCAN": 0.73, "PBEsol": 0.65, "RPBE": 0.62}}, "lowest_route_along_[2-57]": {"hops_in_a_repeat": 4, "repeat_A": {"[-111]": 0.91, "[2-57]": 9.33}, "highest_hop": 2, "migration_barrier_eV": {"r²SCAN": 0.73, "PBEsol": 0.65, "RPBE": 0.62}}}], "result": {"in the perfect crystal": {"carried_in_r²SCAN_by": "the W vacancy", "activation_energy_eV": {"r²SCAN": 5.49, "PBEsol": 5.15, "RPBE": 4.87}}, "along [-111]": {"carried_in_r²SCAN_by": "the W vacancy", "activation_energy_eV": {"r²SCAN": 3.31, "PBEsol": 3.18, "RPBE": 3.0}}, "along [2-57]": {"carried_in_r²SCAN_by": "the W vacancy", "activation_energy_eV": {"r²SCAN": 3.31, "PBEsol": 3.18, "RPBE": 3.0}}, "easiest_direction_less_the_perfect_crystal_eV": {"r²SCAN": -2.18, "PBEsol": -1.96, "RPBE": -1.87}, "agreement": "The methods agree on the sign. In r²SCAN, PBEsol and RPBE the activation energy is lower along the boundary. They span 0.31 eV, or 14% of the largest.", "log10_rates": {"about": "The common logarithm of (kT/h) exp(−E/kT), per second, with that activation energy as E. The prefactor is assumed, and entropies and correlation are left out, so it may be off by a few powers of ten.", "at_100_C": {"easiest direction": {"r²SCAN": -31.8, "PBEsol": -30.1, "RPBE": -27.6, "spread": 4.2}, "perfect crystal": {"r²SCAN": -61.3, "PBEsol": -56.7, "RPBE": -52.9, "spread": 8.4}}, "at_400_C": {"easiest direction": {"r²SCAN": -11.6, "PBEsol": -10.7, "RPBE": -9.3, "spread": 2.3}, "perfect crystal": {"r²SCAN": -28.0, "PBEsol": -25.4, "RPBE": -23.3, "spread": 4.7}}}}, "structures": {"of": "the W vacancy, at the boundary, relaxed in r²SCAN", "cell_A": [[10.9777, 0.0, 0.0], [-4.574, 9.3292, 0.0], [0.0, 0.0, 25.4764]], "boundary_at_z_A": 12.74, "symbols": "W W W W W W W W W W W W W W W W W W W W W W W W W W W W W W W W W W W W W W W W W W W W W W W W W W W W W W W W W W W W W W W W W W W W W W W W W W W W W W W W W W W W W W W W W W W W W W W W W W W W W W W W W W W W W W W W W W W W W W W W W W W W W W W W W W W W W W W W W W W W W W W W W W W W W W W W W W W W W W W", "lowest_form_A": [[3.29, 6.34, 0.62], [2.52, 8.93, 0.95], [0.81, 2.22, 1.76], [1.27, 6.88, 23.72], [2.06, 4.26, 24.53], [2.83, 1.67, 24.85], [6.03, 6.34, 0.62], [5.27, 8.93, 0.95], [3.55, 2.22, 1.76], [4.01, 6.88, 23.72], [4.81, 4.26, 24.53], [5.58, 1.67, 24.85], [8.78, 6.34, 0.62], [8.01, 8.93, 0.95], [6.3, 2.22, 1.76], [6.76, 6.88, 23.72], [7.55, 4.26, 24.53], [8.32, 1.67, 24.85], [11.52, 6.34, 0.62], [10.76, 8.93, 0.95], [9.04, 2.22, 1.76], [9.5, 6.88, 23.72], [10.3, 4.26, 24.53], [11.06, 1.67, 24.85], [2.46, 4.64, 2.38], [1.56, 7.19, 2.99], [2.51, 0.34, 3.52], [1.58, 2.86, 4.23], [0.65, 5.38, 4.85], [2.47, 7.89, 5.46], [0.66, 1.06, 6.05], [2.47, 3.58, 6.72], [1.58, 6.09, 7.33], [3.38, 8.6, 7.96], [1.55, 1.79, 8.54], [0.63, 4.3, 9.24], [2.46, 6.8, 9.84], [0.68, 0.02, 10.38], [2.35, 2.45, 11.0], [1.54, 5.11, 11.86], [0.39, 3.02, 13.35], [1.19, 0.43, 13.63], [2.92, 7.14, 14.54], [1.23, 4.76, 15.06], [2.14, 2.15, 15.67], [1.17, 8.99, 16.16], [2.1, 6.49, 16.93], [3.02, 3.96, 17.54], [1.2, 1.45, 18.14], [3.0, 8.28, 18.75], [1.18, 5.75, 19.42], [2.08, 3.24, 20.02], [0.25, 0.73, 20.63], [2.08, 7.54, 21.24], [3.01, 5.02, 21.95], [1.13, 2.54, 22.49], [2.94, 9.3, 23.1], [5.2, 4.63, 2.38], [4.3, 7.19, 2.99], [5.26, 0.34, 3.53], [4.33, 2.86, 4.23], [3.4, 5.38, 4.85], [5.21, 7.89, 5.46], [3.4, 1.06, 6.06], [5.22, 3.58, 6.73], [4.31, 6.09, 7.34], [6.13, 8.6, 7.93], [4.3, 1.78, 8.56], [3.37, 4.31, 9.25], [5.24, 6.79, 9.79], [3.41, 0.02, 10.37], [5.1, 2.4, 11.03], [4.29, 5.06, 11.79], [3.48, 7.64, 12.16], [3.13, 3.04, 13.34], [3.99, 0.42, 13.49], [5.65, 7.15, 14.5], [3.98, 4.71, 15.1], [4.89, 2.14, 15.66], [3.92, 9.02, 16.22], [4.85, 6.49, 16.95], [5.77, 3.96, 17.55], [3.94, 1.45, 18.14], [5.75, 8.28, 18.75], [3.93, 5.75, 19.42], [4.82, 3.24, 20.02], [2.99, 0.73, 20.62], [4.82, 7.54, 21.24], [5.75, 5.02, 21.95], [3.87, 2.53, 22.49], [5.68, 9.3, 23.1], [7.95, 4.64, 2.38], [7.04, 7.19, 2.99], [8.0, 0.34, 3.53], [7.07, 2.85, 4.24], [6.14, 5.37, 4.85], [7.96, 7.88, 5.45], [6.15, 1.05, 6.07], [7.96, 3.58, 6.73], [7.06, 6.08, 7.33], [8.88, 8.59, 7.91], [7.02, 1.76, 8.58], [6.12, 4.29, 9.25], [7.99, 6.78, 9.77], [6.1, -0.08, 10.58], [7.85, 2.42, 11.02], [7.04, 5.05, 11.78], [6.31, 7.64, 12.12], [5.88, 3.06, 13.36], [6.73, 0.5, 13.37], [8.43, 7.16, 14.46], [6.73, 4.74, 15.1], [7.62, 2.16, 15.69], [6.67, 9.01, 16.23], [7.6, 6.5, 16.92], [8.51, 3.97, 17.54], [6.68, 1.45, 18.14], [8.5, 8.28, 18.74], [6.68, 5.75, 19.42], [7.56, 3.24, 20.02], [5.74, 0.73, 20.62], [7.57, 7.54, 21.24], [8.5, 5.02, 21.95], [6.62, 2.54, 22.49], [8.43, 9.3, 23.1], [10.69, 4.64, 2.38], [9.79, 7.19, 2.99], [10.74, 0.34, 3.52], [9.82, 2.85, 4.23], [8.88, 5.38, 4.85], [10.71, 7.89, 5.46], [8.89, 1.06, 6.06], [10.7, 3.58, 6.72], [9.81, 6.08, 7.33], [11.63, 8.59, 7.96], [9.77, 1.78, 8.55], [8.86, 4.29, 9.24], [10.73, 6.78, 9.81], [8.88, -0.0, 10.43], [10.59, 2.43, 11.0], [9.8, 5.05, 11.78], [9.11, 7.65, 12.08], [8.63, 3.03, 13.36], [9.44, 0.44, 13.66], [11.23, 7.2, 14.25], [9.48, 4.75, 15.07], [10.37, 2.17, 15.69], [9.43, 8.99, 16.18], [10.36, 6.5, 16.89], [11.26, 3.97, 17.54], [9.43, 1.46, 18.15], [11.24, 8.28, 18.73], [9.42, 5.75, 19.41], [10.31, 3.25, 20.02], [8.48, 0.73, 20.63], [10.32, 7.54, 21.24], [11.24, 5.02, 21.95], [9.36, 2.54, 22.49], [11.17, 9.3, 23.1]], "top_of_the_easiest_route_A": [[3.29, 6.34, 0.62], [2.52, 8.93, 0.95], [0.81, 2.22, 1.76], [1.27, 6.88, 23.72], [2.06, 4.26, 24.53], [2.83, 1.67, 24.85], [6.03, 6.34, 0.62], [5.27, 8.93, 0.95], [3.55, 2.22, 1.76], [4.01, 6.88, 23.72], [4.81, 4.26, 24.53], [5.58, 1.67, 24.85], [8.78, 6.34, 0.62], [8.01, 8.93, 0.95], [6.3, 2.22, 1.76], [6.76, 6.88, 23.72], [7.55, 4.26, 24.53], [8.32, 1.67, 24.85], [11.52, 6.34, 0.62], [10.76, 8.93, 0.95], [9.04, 2.22, 1.76], [9.5, 6.88, 23.72], [10.3, 4.26, 24.53], [11.06, 1.67, 24.85], [2.46, 4.64, 2.38], [1.57, 7.19, 2.98], [2.53, 0.35, 3.53], [1.6, 2.86, 4.23], [0.68, 5.39, 4.85], [2.5, 7.9, 5.45], [0.69, 1.08, 6.06], [2.51, 3.6, 6.73], [1.61, 6.1, 7.33], [3.42, 8.62, 7.92], [1.6, 1.8, 8.55], [0.69, 4.32, 9.27], [2.54, 6.81, 9.77], [0.67, 0.06, 10.35], [1.65, 5.09, 11.87], [0.88, 7.65, 12.12], [0.39, 2.98, 13.33], [1.13, 0.41, 13.69], [2.87, 7.1, 14.48], [1.19, 4.69, 15.07], [2.1, 2.13, 15.67], [1.15, 8.98, 16.24], [2.06, 6.46, 16.93], [2.99, 3.94, 17.54], [1.16, 1.43, 18.15], [2.97, 8.26, 18.76], [1.16, 5.73, 19.42], [2.05, 3.23, 20.02], [0.23, 0.72, 20.63], [2.07, 7.53, 21.24], [2.99, 5.01, 21.95], [1.12, 2.53, 22.49], [2.93, 9.3, 23.1], [5.21, 4.64, 2.38], [4.31, 7.19, 2.98], [5.27, 0.35, 3.52], [4.34, 2.86, 4.24], [3.42, 5.38, 4.85], [5.24, 7.9, 5.45], [3.43, 1.07, 6.07], [5.24, 3.59, 6.73], [4.34, 6.09, 7.33], [6.16, 8.61, 7.9], [4.3, 1.8, 8.58], [3.4, 4.31, 9.29], [5.28, 6.82, 9.77], [2.71, 1.42, 11.13], [5.17, 2.5, 10.96], [4.38, 5.13, 11.81], [3.58, 7.7, 12.11], [3.12, 2.97, 13.2], [3.93, 0.41, 13.69], [5.62, 7.11, 14.46], [3.92, 4.66, 15.05], [4.83, 2.15, 15.67], [3.89, 8.98, 16.24], [4.81, 6.46, 16.93], [5.73, 3.95, 17.54], [3.91, 1.43, 18.15], [5.72, 8.26, 18.75], [3.9, 5.73, 19.42], [4.8, 3.23, 20.02], [2.97, 0.72, 20.63], [4.81, 7.53, 21.24], [5.74, 5.01, 21.95], [3.86, 2.53, 22.49], [5.67, 9.3, 23.1], [7.95, 4.64, 2.38], [7.06, 7.19, 2.99], [8.01, 0.35, 3.52], [7.09, 2.87, 4.23], [6.16, 5.39, 4.84], [8.0, 7.9, 5.47], [6.17, 1.07, 6.06], [7.99, 3.6, 6.72], [7.09, 6.1, 7.32], [8.93, 8.63, 7.99], [7.06, 1.8, 8.53], [6.16, 4.33, 9.23], [8.03, 6.8, 9.77], [6.11, 0.06, 10.38], [7.89, 2.46, 10.98], [7.14, 5.13, 11.84], [6.32, 7.69, 12.09], [5.87, 3.01, 13.34], [6.65, 0.4, 13.69], [8.4, 7.15, 14.32], [6.69, 4.7, 15.07], [7.59, 2.14, 15.69], [6.63, 8.96, 16.23], [7.56, 6.47, 16.91], [8.48, 3.95, 17.54], [6.65, 1.44, 18.15], [8.46, 8.26, 18.75], [6.65, 5.73, 19.41], [7.54, 3.23, 20.02], [5.72, 0.72, 20.63], [7.55, 7.53, 21.24], [8.48, 5.01, 21.95], [6.6, 2.53, 22.49], [8.42, 9.3, 23.1], [10.7, 4.64, 2.38], [9.8, 7.19, 2.99], [10.76, 0.34, 3.52], [9.84, 2.87, 4.23], [8.91, 5.39, 4.85], [10.73, 7.9, 5.45], [8.92, 1.08, 6.04], [10.74, 3.6, 6.72], [9.85, 6.1, 7.33], [11.64, 8.62, 7.94], [9.82, 1.82, 8.53], [8.9, 4.32, 9.24], [10.77, 6.8, 9.8], [8.92, 0.06, 10.36], [10.66, 2.48, 10.96], [9.86, 5.1, 11.83], [9.19, 8.04, 11.9], [8.63, 2.99, 13.34], [9.38, 0.39, 13.68], [11.1, 7.12, 14.46], [9.43, 4.72, 15.06], [10.33, 2.14, 15.69], [9.37, 8.98, 16.22], [10.29, 6.47, 16.92], [11.22, 3.94, 17.54], [9.4, 1.43, 18.15], [11.2, 8.26, 18.76], [9.39, 5.73, 19.42], [10.28, 3.23, 20.02], [8.46, 0.72, 20.63], [10.3, 7.53, 21.24], [11.22, 5.01, 21.95], [9.35, 2.53, 22.49], [11.16, 9.3, 23.1]]}, "run_times": ["search for forms and paths on the learned potential PET-MAD, 3 runs (129 to 161 atoms): 28 to 836 s each on 16 vCPUs (AMD EPYC, Intel Xeon).", "r²SCAN relaxations of forms, paths and saddles in the DFT code, 18 runs (127 to 161 atoms): 114 to 4,363 s each on 8 vCPUs (AMD EPYC, Intel Xeon).", "search for forms and paths on the learned potential PET-MAD, 19 runs (127 to 161 atoms): 3 to 5,157 s each on 8 vCPUs (AMD EPYC, AMD EPYC 9755, Intel Xeon).", "r²SCAN single point, with a search for lower electronic states, in the DFT code, 12 runs (129 to 159 atoms): 32 to 42 s each on one H100.", "PBEsol stresses of the perfect crystal, for its lattice, in the DFT code (1 atoms): 4 s on 16 vCPUs (AMD EPYC).", "PBEsol single point, with a search for lower electronic states, in the DFT code, 7 runs (129 to 161 atoms): 17 to 39 s each on one H100.", "RPBE stresses of the perfect crystal, for its lattice, in the DFT code (1 atoms): 5 s on 16 vCPUs (AMD EPYC).", "RPBE single point, with a search for lower electronic states, in the DFT code, 8 runs (127 to 161 atoms): 14 to 31 s each on one H100.", "r²SCAN single point, with a search for lower electronic states, in the DFT code, 9 runs (128 to 161 atoms): 241 to 2,840 s each on 16 vCPUs (AMD EPYC, Intel Xeon).", "PBEsol single point, with a search for lower electronic states, in the DFT code, 2 runs (128 to 160 atoms): 88 to 579 s each on 16 vCPUs (AMD EPYC, Intel Xeon).", "RPBE single point, with a search for lower electronic states, in the DFT code, 2 runs (128 to 160 atoms): 81 to 888 s each on 16 vCPUs (AMD EPYC, Intel Xeon).", "r²SCAN single point, with a search for lower electronic states, in the DFT code, 4 runs (127 to 129 atoms): 28 to 35 s each on one H200.", "PBEsol single point, with a search for lower electronic states, in the DFT code, 3 runs (127 to 129 atoms): 13 to 17 s each on one H200.", "r²SCAN relaxations of forms, paths and saddles in the DFT code, 8 runs (129 atoms): 10 to 138 s each on one H100.", "force constants on the learned potential PET-MAD, from which DFT's optimiser starts, 3 runs (129 atoms): 36 to 66 s each on 8 vCPUs (AMD EPYC 9755).", "RPBE single point, with a search for lower electronic states, in the DFT code, 2 runs (129 atoms): 13 to 16 s each on one H200."]}